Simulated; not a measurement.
{"formula": "Y3Rh8Pt", "space_group": "R-3m", "property": "orbital make-up of the electronic states", "method": {"name": "r²SCAN, with Löwdin's projections of the states", "program": "our DFT code", "known_error": "In our tests on 61 crystals, our DFT code and VASP agreed within 0.05 eV on a centre and 1 point on a share nine times in ten, but another choice of orbitals often changes a share by 10 to 60% of itself, and typically moves a centre by 0.1 eV, or by 0.3 for an early metal's d and 0.7 for a metal's p."}, "notes": ["Our DFT code projects the states on free atoms' orbitals, made orthogonal by Löwdin's method, and our own script averages over energy, so counts and shares are approximate.", "A shell's centre is the mean energy of the middle 80% of its filled states, over all its element's atoms, and its marks are the means around their 10% and 90% points. Its count includes its share of the bonds, so a formally empty shell has one too.", "Energies are from the Fermi level, and states are counted down to −12 eV, or −17 for Y 4d. A shell may have gaps between its marks, so its centre is a mean and needn't be a level. Weight in a distant band can pull a mark far out, and the centre too.", "Densities of states are of both spins, and are converged to about 5%, except beside narrow peaks and in dips. Those at the Fermi level are averaged over about 0.1 eV, so beside a steep edge they take in its tail.", "The rest of the states lies in shells that aren't named, such as most elements' outer s, or in no orbital, as between the atoms. Most metals' empty p shells aren't projected on, so their neighbours' counts and shares take in part of that weight.", "The d shell of Y is wide enough to take in part of the neighbours' states, so its weight in the filled states and at the Fermi level can be too high.", "These states are calculated without spin–orbit coupling, which would split Pt 5d."], "structure": {"cell": {"a": 5.232, "c": 26.162}, "sites": [["Y", "3a", 0, 0, 0], ["Y", "6c", 0, 0, 0.1377], ["Rh", "6c", 0, 0, 0.3326], ["Rh", "18h", 0.1661, 0.8339, 0.2516], ["Pt", "3b", 0, 0, 0.5]], "relaxed_in": "r²SCAN", "starting_structure": "a guess, made by putting other elements into another crystal's structure, and relaxing or resizing it with learned potentials"}, "values": {"filled_shells": {"Y 4d": {"electrons_per_atom": 1.9, "centre_eV": -2.54, "lower_mark_eV": -4.7, "upper_mark_eV": -0.6}, "Rh 4d": {"electrons_per_atom": 8.3, "centre_eV": -2.59, "lower_mark_eV": -4.7, "upper_mark_eV": -0.6}, "Pt 5d": {"electrons_per_atom": 8.9, "centre_eV": -3.56, "lower_mark_eV": -5.0, "upper_mark_eV": -1.1}}, "states_at_the_fermi_level_per_eV_per_atom": 0.74, "mean_states_per_eV_per_atom_in_ranges_from_the_fermi_level": {"−1.5 to 0 eV": 1.36, "−0.3 to 0 eV": 1.03, "0 to 0.3 eV": 0.6, "0 to 1.5 eV": 0.65}, "shares_at_the_fermi_level_percent": {"Rh 4d": 76, "Y 4d": 10, "Pt 5d": 5, "the rest": 10}, "states_at_the_fermi_level_per_eV_per_atom_of_its_element": {"Y 4d": 0.29, "Rh 4d": 0.84, "Pt 5d": 0.42}}, "ground_state": {"method": "r²SCAN", "program": "our DFT code", "energy_above_hull_meV_per_atom": 0, "magnetic_order": "none"}, "notes_on_the_results": {"notes": ["Within 1.5 eV of the Fermi level the density of states, per eV and atom and averaged over about 0.1 eV, is highest (1.61) at −1.25 eV. Within 1.5 eV of the Fermi level it is lowest (0.37) at +1.35 eV."]}, "run_times": {"this_property": ["Our DFT code, r²SCAN single point with density of states (12 atoms, 8×8×8 k-mesh, 15×15×15 k-mesh for the density of states): 43 s on 16 vCPUs (AMD EPYC)."]}}